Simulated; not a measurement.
{"material": "P6₃/mmc Ti(10-10) on C2/m AlNbO₄(20-1)", "family": "metals on semiconductors and insulators", "design": {"substrate": "AlNbO4", "film": "Ti", "fit": 1}, "method": "One abrupt interface between two stoichiometric slabs in vacuum, at 0 K, with the film strained to the substrate. Indices are on the axes of each space group's standard setting. Each crystal was relaxed beforehand in r²SCAN+rVV10 in VASP. The learned potential PET-MAD ranked its faces and endings, and with D3 chose the arrangement, and but for magnetic metals and some other magnets set the film's thinning and inner displacements and each slab's far face, which DFT holds as they are. r²SCAN+rVV10 in our DFT code (PAW, 480 eV, dipole correction) relaxed up to 6 Å on each side of the interface, and the same atoms of each slab alone, for up to three pairs of endings. The values are those of the pair with the highest work of separation less the cost of its two cuts, which is the potential's less what the bare slabs gain in DFT. Band edges are those of the unstrained bulk crystals in HSE06, plus any spin–orbit shift from r²SCAN in VASP, lined up by the atoms' potentials in each slab's middle, and followed to the interface along any field there.", "check_against_measurements": {"summary": "The barriers were compared with published measurements on 249 pairs, whatever face was measured and with a pair's two barriers related by its measured gap, and were 0.45 eV off for electrons and 0.53 for holes (root mean square), with the largest misses on wide gaps. Their differences between two substrates under one metal beat predicting none, though for electrons only narrowly without the gaps of over 5 eV, but those between two metals on one substrate didn't: they were 0.44 eV off against 0.38, though 70% of those measured at 0.2 eV or more had the right sign. The works were compared with those of 62 pairs, mostly from liquid drops on ceramics or glass and then raised by 28% (the median by which the solid metals' calculated surface energies exceed their liquids' measured surface tensions), and were 0.76 J/m² too high on average, most of all on nitrides, SiC and diamond, and their differences were worse than predicting none (1.04 against 0.54 J/m²). The dipole is unchecked. Where two metals' barriers were calculated to differ by 0.65 eV or more, the measured difference was typically a third of that, so a ranking of metals is the calculation's, and may not hold in real contacts. The 25 electron barriers that were calculated at 0.6 eV or less, with 1.5 eV or more for holes, were 0.5 eV too low on average. About a fifth of the library was added after this comparison: most of its magnets, ordered alloys and semimetals, every crystal of over 24 atoms, and those with Pr, Nd or a noble gas. Eleven electron barriers with those metals, seven of them Cr's, were then 0.77 eV off, or 0.43 without Cr on BN, which was 2.2 eV too low. Three more were stopped unfinished.", "properties": {"electron barrier": {"bar": "missed, with an error in a change of substrate of 0.63 eV, against a bar of 0.40 and 1.31 for predicting no change", "least_change_taken_as_resolved": "0.65 eV"}, "hole barrier": {"bar": "missed, with an error in a change of substrate of 0.80 eV, against a bar of 0.40 and 1.71 for predicting no change", "least_change_taken_as_resolved": "0.8 eV"}}, "failed": {"a barrier's change between two metals on one substrate": "an error of 0.44 eV, against a bar of 0.40 and 0.38 for predicting no change", "work of separation": "an error in a change of 1.04 J/m², against a bar of 0.45 and 0.54 for predicting no change"}}, "known_limit": "Against measurements of liquid metals on crystals with a gap, this method's works of separation did worse than predicting no change. They are those of ideal, clean faces, and can be many times the measured ones, above all on diamond, SiC and nitrides. Our DFT code often warns that a k-mesh, which is shifted off Γ, lacks the crystal's symmetry. For 107 bulk crystals with that warning, the HSE06 gaps were within 0.1 eV of VASP's. Its effect on the slabs is untested.", "warnings": ["Nothing tests how far the two crystals would react in time, or whether this interface could be grown. Other faces, endings or oxygen contents can give very different values."], "caution": "Some of these results are doubtful; see the notes after them.", "substrate": {"formula": "AlNbO4", "space_group": "C2/m", "lattice_lengths_A": [12.107, 3.755, 6.469], "face": "(20-1)", "cells_in_the_ending": 1, "outer_planes_before_relaxing": "O, Nb at 0.6 Å, O₂ at 1.7 Å, AlO at 2.4 Å (the cut goes through a plane of Nb₂O, and leaves it partly filled, with Nb)", "on_the_relaxed_bare_face": "each element's outermost atom lies at a depth of 0.0 Å for O, 0.7 Å for Nb and 2.8 Å for Al", "hse06_gap_eV": 5.12, "r2scan_rvv10_gap_without_spin_orbit_coupling_eV": 4.04, "spin_orbit_coupling_included": true, "bare_ionisation_energy_eV": 7.09, "bare_electron_affinity_eV": 1.97}, "film": {"formula": "Ti", "space_group": "P6_3/mmc", "lattice_lengths_A": [2.93, 2.93, 4.638], "face": "(10-10)", "cells_in_the_ending": 1, "outer_planes_before_relaxing": "Ti, Ti at 0.8 Å, Ti at 2.5 Å", "note": "The lattice lengths are the unstrained crystal's, and the bare levels the strained film's.", "bare_work_function_eV": 4.02}, "fit": "4 cells of Ti(10-10) on 2 of AlNbO₄(20-1), with [2-423] along [010], in 55.4 Å² and 136 atoms; the film is strained by +2.2% and −0.1% in the plane and −1.0% along its normal", "values": {"electron_barrier_eV": 0.18, "hole_barrier_eV": 4.94, "work_of_separation_J_per_m2": 2.93, "shortest_distance_across_A": 1.99, "interface_dipole_eV": 1.87}, "standard_errors": {"electron_barrier_eV": 0.2, "hole_barrier_eV": 0.2, "interface_dipole_eV": 0.2}, "definitions": {"electron_barrier_eV": "The substrate's conduction edge less the Fermi level.", "hole_barrier_eV": "The Fermi level less the substrate's valence edge.", "work_of_separation_J_per_m2": "The energy to part the interface into two relaxed slabs, with the film still strained.", "shortest_distance_across_A": "The shortest distance between an atom of the substrate and one of the film.", "interface_dipole_eV": "How far joining raises the film's levels against the substrate's, from where a common vacuum level puts them.", "standard_errors": "Rough allowances for tied endings, a field in a slab, charge in r²SCAN's bands or a semimetal's gap on the k-mesh. They aren't statistical, and leave out the method's own error."}, "search": ["the learned potential PET-MAD, with D3's dispersion, relaxed 32 placings, and has a work of separation of 3.33 J/m² for this one", "AlNbO₄ ends, before relaxing and in one cell of its face, in O, Nb at 0.6 Å, O₂ at 1.7 Å, AlO at 2.4 Å (the cut goes through a plane of Nb₂O, and leaves it partly filled, with Nb)", "Ti ends, before relaxing and in one cell of its face, in Ti, Ti at 0.8 Å, Ti at 2.5 Å"], "other_endings": [], "bonding": "shortest distance across 1.99 Å (Ti–O, the film's atom first); contacts within 1.17 times their covalent radii and 0.7 Å of both atoms' shortest: Ti–O 32.5 per nm² at 1.99–2.25 Å, Ti–Nb 7.2 per nm² at 2.49–2.81 Å", "structure": {"cell_A": [[-7.51, 0.0, 0.0], [1.877, -7.384, 0.0], [0.0, 0.0, 44.8]], "symbols": "O Nb O O O Al Al O O O O Nb Nb O O O O Al Al O O O O Nb Nb O O O O Al Al O O O O Nb Nb O O O O Al Al O O O Nb O O Nb O O O Al Al O O O O Nb Nb O O O O Al Al O O O O Nb Nb O O O O Al Al O O O O Nb Nb O O O O Al Al O O O Nb O Ti Ti Ti Ti Ti Ti Ti Ti Ti Ti Ti Ti Ti Ti Ti Ti Ti Ti Ti Ti Ti Ti Ti Ti Ti Ti Ti Ti Ti Ti Ti Ti Ti Ti Ti Ti Ti Ti Ti Ti", "substrate_atoms": 96, "positions_from_the_learned_potential_A": [[-5.63, -2.27, 6.62], [0.0, -2.35, 7.34], [0.0, -3.89, 8.24], [-0.0, -1.01, 8.5], [-5.63, -5.72, 9.17], [-0.0, -5.31, 9.39], [-5.63, -7.33, 10.07], [0.0, -7.01, 10.27], [-0.0, -4.44, 10.98], [-0.0, -1.55, 11.02], [-5.63, -6.41, 11.86], [0.0, -2.96, 12.12], [-0.0, -6.31, 12.41], [-5.63, -2.88, 12.68], [-5.63, -0.34, 13.51], [-0.0, -4.83, 13.54], [-0.0, -2.32, 14.21], [-5.63, -1.95, 14.38], [-0.0, -4.02, 15.19], [-5.63, -3.65, 15.37], [-5.63, -1.15, 16.04], [-0.0, -5.63, 16.07], [-0.0, -3.09, 16.9], [-0.0, -7.04, 17.17], [-5.63, -2.98, 17.45], [-5.63, -6.92, 17.73], [-5.63, -4.39, 18.56], [-5.63, -1.49, 18.58], [-0.0, -6.37, 19.26], [-5.63, -6.0, 19.43], [-5.63, -0.68, 20.24], [-0.0, -0.31, 20.42], [-5.63, -5.19, 21.09], [-5.63, -2.29, 21.12], [-0.01, -7.19, 21.98], [-5.62, -3.69, 22.18], [-5.64, -7.02, 22.45], [0.02, -3.49, 22.76], [-0.09, -0.9, 23.87], [-5.71, -5.58, 23.69], [-5.61, -2.9, 24.29], [0.01, -2.62, 24.46], [-5.62, -4.52, 25.11], [0.0, -4.23, 25.36], [0.13, -1.94, 26.28], [-5.89, -5.34, 26.69], [1.45, -7.34, 25.88], [-4.04, -7.1, 25.9], [-1.88, -2.27, 6.62], [-3.75, -2.35, 7.34], [-3.75, -3.89, 8.24], [-3.76, -1.01, 8.5], [-1.88, -5.72, 9.17], [-3.76, -5.31, 9.39], [-1.88, -7.33, 10.07], [-3.75, -7.01, 10.27], [-3.76, -4.44, 10.98], [-3.76, -1.55, 11.02], [-1.88, -6.41, 11.86], [-3.75, -2.96, 12.12], [-3.76, -6.31, 12.41], [-1.88, -2.88, 12.68], [-1.88, -0.34, 13.51], [-3.75, -4.83, 13.54], [-3.75, -2.32, 14.21], [-1.88, -1.95, 14.38], [-3.75, -4.02, 15.19], [-1.88, -3.65, 15.37], [-1.88, -1.15, 16.04], [-3.75, -5.63, 16.07], [-3.75, -3.09, 16.9], [-3.75, -7.04, 17.17], [-1.88, -2.98, 17.45], [-1.88, -6.92, 17.73], [-1.88, -4.39, 18.56], [-1.88, -1.49, 18.58], [-3.75, -6.37, 19.26], [-1.88, -6.0, 19.43], [-1.88, -0.68, 20.24], [-3.75, -0.31, 20.42], [-1.88, -5.19, 21.09], [-1.88, -2.29, 21.12], [-3.76, -7.2, 22.02], [-1.86, -3.7, 22.19], [-1.88, -7.03, 22.51], [-3.74, -3.55, 22.77], [-3.74, -0.95, 23.85], [-1.83, -5.59, 23.74], [-1.86, -2.99, 24.28], [-3.69, -2.68, 24.5], [-1.85, -4.57, 25.25], [-3.79, -4.37, 25.33], [-3.33, -2.03, 26.22], [-2.07, -5.43, 26.86], [-4.05, -0.17, 26.13], [-0.26, -7.08, 26.94], [-1.6, -4.39, 38.18], [-1.36, -1.62, 37.43], [-2.77, -3.47, 35.81], [-2.53, -0.7, 35.06], [-1.6, -4.39, 33.33], [-1.36, -1.62, 32.54], [-2.72, -3.55, 30.96], [-2.45, -1.04, 30.16], [-1.82, -4.13, 28.55], [-1.6, -1.63, 27.41], [-3.95, -2.55, 38.18], [-1.83, -7.16, 37.43], [-5.12, -1.62, 35.81], [-3.0, -6.24, 35.06], [-3.95, -2.54, 33.33], [-1.83, -7.16, 32.54], [-5.1, -1.55, 30.8], [-3.4, -6.21, 30.08], [-4.17, -2.37, 28.04], [-1.6, -6.85, 28.46], [0.74, -6.24, 38.18], [-6.53, -3.47, 37.43], [-0.43, -5.31, 35.81], [-0.19, -2.55, 35.06], [0.75, -6.23, 33.33], [-6.53, -3.47, 32.54], [-0.43, -5.3, 30.63], [-0.08, -2.42, 29.97], [1.07, -6.36, 28.46], [0.63, -3.57, 27.4], [-6.3, -0.7, 38.18], [-4.18, -5.32, 37.43], [-5.59, -7.16, 35.81], [-5.35, -4.39, 35.06], [-6.29, -0.69, 33.33], [-4.18, -5.31, 32.54], [1.8, -7.1, 30.95], [-5.29, -4.26, 30.03], [-6.24, -0.77, 27.78], [-4.01, -5.37, 27.37]], "relaxed_positions_A": [[-5.63, -2.27, 6.62], [0.0, -2.35, 7.34], [0.0, -3.89, 8.24], [-0.0, -1.01, 8.5], [-5.63, -5.72, 9.17], [-0.0, -5.31, 9.39], [-5.63, -7.33, 10.07], [0.0, -7.01, 10.27], [-0.0, -4.44, 10.98], [-0.0, -1.55, 11.02], [-5.63, -6.41, 11.86], [0.0, -2.96, 12.12], [-0.0, -6.31, 12.41], [-5.63, -2.88, 12.68], [-5.63, -0.34, 13.51], [0.0, -4.83, 13.54], [0.0, -2.32, 14.21], [-5.63, -1.95, 14.38], [0.0, -4.02, 15.19], [-5.63, -3.65, 15.37], [-5.63, -1.15, 16.04], [0.0, -5.63, 16.07], [0.0, -3.09, 16.9], [0.0, -7.04, 17.17], [-5.63, -2.98, 17.45], [-5.63, -6.92, 17.73], [-5.63, -4.39, 18.56], [-5.63, -1.49, 18.58], [0.0, -6.37, 19.26], [-5.63, -6.0, 19.43], [-5.63, -0.68, 20.24], [0.0, -0.31, 20.42], [-5.63, -5.19, 21.09], [-5.63, -2.29, 21.12], [-0.02, -7.2, 21.95], [-5.61, -3.67, 22.21], [-5.65, -6.99, 22.44], [0.02, -3.45, 22.77], [-0.14, -0.85, 23.97], [-5.73, -5.54, 23.69], [-5.6, -2.87, 24.29], [0.01, -2.58, 24.49], [-5.62, -4.5, 25.12], [0.01, -4.2, 25.39], [0.08, -1.92, 26.32], [-5.87, -5.35, 26.7], [1.48, -7.33, 25.88], [-4.03, -7.1, 25.96], [-1.88, -2.27, 6.62], [-3.75, -2.35, 7.34], [-3.75, -3.89, 8.24], [-3.76, -1.01, 8.5], [-1.88, -5.72, 9.17], [-3.76, -5.31, 9.39], [-1.88, -7.33, 10.07], [-3.75, -7.01, 10.27], [-3.76, -4.44, 10.98], [-3.76, -1.55, 11.02], [-1.88, -6.41, 11.86], [-3.75, -2.96, 12.12], [-3.76, -6.31, 12.41], [-1.88, -2.88, 12.68], [-1.88, -0.34, 13.51], [-3.75, -4.83, 13.54], [-3.75, -2.32, 14.21], [-1.88, -1.95, 14.38], [-3.75, -4.02, 15.19], [-1.88, -3.65, 15.37], [-1.88, -1.15, 16.04], [-3.75, -5.63, 16.07], [-3.75, -3.09, 16.9], [-3.75, -7.04, 17.17], [-1.88, -2.98, 17.45], [-1.88, -6.92, 17.73], [-1.88, -4.39, 18.56], [-1.88, -1.49, 18.58], [-3.75, -6.37, 19.26], [-1.88, -6.0, 19.43], [-1.88, -0.68, 20.24], [-3.75, -0.31, 20.42], [-1.88, -5.19, 21.09], [-1.88, -2.29, 21.12], [-3.75, -7.23, 22.0], [-1.85, -3.7, 22.22], [-1.88, -7.03, 22.52], [-3.73, -3.52, 22.77], [-3.72, -0.9, 23.95], [-1.81, -5.52, 23.69], [-1.85, -2.98, 24.29], [-3.67, -2.66, 24.51], [-1.83, -4.59, 25.23], [-3.79, -4.37, 25.33], [-3.3, -2.04, 26.25], [-2.02, -5.41, 26.83], [-4.07, -0.23, 26.2], [-0.2, -7.09, 26.98], [-1.7, -4.34, 38.26], [-1.46, -1.57, 37.51], [-2.87, -3.41, 35.89], [-2.63, -0.65, 35.14], [-1.69, -4.33, 33.41], [-1.46, -1.57, 32.62], [-2.77, -3.51, 31.07], [-2.64, -1.02, 30.27], [-1.93, -4.14, 28.62], [-1.6, -1.58, 27.56], [-4.04, -2.5, 38.26], [-1.93, -7.11, 37.51], [-5.21, -1.57, 35.89], [-3.1, -6.18, 35.14], [-4.04, -2.49, 33.41], [-1.93, -7.1, 32.62], [-5.24, -1.49, 30.93], [-3.45, -6.13, 30.07], [-4.16, -2.42, 28.09], [-1.54, -6.78, 28.45], [0.65, -6.19, 38.26], [-6.62, -3.42, 37.51], [-0.52, -5.26, 35.89], [-0.28, -2.49, 35.14], [0.65, -6.18, 33.41], [-6.62, -3.41, 32.62], [-0.52, -5.21, 30.71], [-0.19, -2.35, 30.07], [1.16, -6.29, 28.5], [0.57, -3.56, 27.41], [-6.39, -0.65, 38.26], [-4.27, -5.26, 37.51], [-5.68, -7.11, 35.89], [-5.44, -4.34, 35.14], [-6.39, -0.64, 33.41], [-4.27, -5.26, 32.62], [1.64, -7.02, 30.98], [-5.35, -4.24, 30.14], [-6.24, -0.81, 27.88], [-3.95, -5.35, 27.31]], "largest_force_eV_per_A": 0.04}, "notes_on_the_results": {"warnings": ["AlNbO₄'s bare levels, and so the dipole, are those of its partly filled plane, and may be far from a real surface's. So may the line-up, where the crystals hardly bond.", "The Fermi level has reached r²SCAN's own conduction band, whose carriers hold it back, so the barriers are less sure. The edges are read just behind the relaxed atoms.", "The joined cell has rearranged, moving an atom of O in AlNbO₄ by 2.0 Å, and another search could end elsewhere."]}, "run_times": ["structure search with the learned potential PET-MAD and D3 (136 atoms): 587 s on 16 vCPUs (AMD EPYC).", "r²SCAN+rVV10 potentials and edges of a bulk crystal in our DFT code (12 atoms): 6 s on 16 vCPUs (AMD EPYC).", "HSE06 band edges of a bulk crystal in our DFT code (12 atoms): 10 s on 16 vCPUs (AMD EPYC).", "r²SCAN+rVV10 relaxation of a slab in our DFT code, 3 runs (40 to 136 atoms): 47 to 681 s each on 16 vCPUs (Intel Xeon).", "r²SCAN+rVV10 single point of a slab in our DFT code, 3 runs (40 to 136 atoms): 39 to 631 s each on 16 vCPUs (Intel Xeon)."]}